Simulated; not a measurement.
{"series": "Ta clusters on α-cristobalite SiO₂(101) with 4.9 single silanols per nm²", "what_changes": "the number of atoms", "about": "These values are gathered from the members' own records, and the series may have further members that aren't given here. A pair of members is compared in the methods that have both. The methods disagree on it if two put it in opposite orders, each by more than any stated margin, and it's otherwise too close to tell if one is within that margin. Signs are counted likewise. A percentage is null where the mean size is within the margin. Agreement between methods doesn't show that they're right.", "quantities": [{"quantity": "heaped less flat, for the whole cluster (positive if flat is lower), in eV", "methods_and_checks": ["Slab DFT in our DFT code, on the lowest flat and heaped clusters that a search with learned potentials and DFT found. Each semilocal method relaxed those, and any hybrid's or VASP's values are single points. A positive binding is a gain. One that breaks or much stretches a bond of the slab counts as reacted, and is used only where no other was found, or where most clusters react. A cluster is heaped if an atom sits on top of others, or stands over 1.2 Å above one and clearly further from the slab, so an upright one counts. Any other is called flat, and can be tilted, puckered or even three-dimensional. Either may be a saddle. This method missed our own marks against measurements. In r²SCAN+rVV10, dimers' binding on metals had a median error of 47% (0.09 eV; always guessing the measured median gives 34%), too strong in 6 of 14, with the right sign in 10 of 11 changes over 0.1 eV. Lone atoms' binding, nearly all on metals, had a median error of 26% (0.53 eV; always guessing the measured median gives 15%), too strong in 21 of 26, with the right sign in 48 of 62 changes over 0.1 eV. Whether the flat cluster of six is the lower gave the observed wetting in 50 of 59 pairs, and wrongly said 'wets' in 9 and 'does not wet' in 0, while guessing that metals alone are wetted gets 50. No nitride, silica or passivated face was among these. The search can miss a form's lowest cluster, and the slab, its mesh or a sheet's cell can be too small. A search of twice the effort from another seed, on 25 random pairs whose surface mostly stays intact, ended over 0.1 eV lower for 8 of 129 structures and as much higher for 1 (by at most 1.2 eV, or 11% of that one's binding against free atoms). It found 6 forms that the first hadn't, and missed 3. With a denser mesh (and a metal one layer thicker) or a wider sheet, the binding per atom of 12 clusters of four against free atoms moved by at most 0.09 eV (2%). Heaped less flat moved by at most 0.11 eV (10% of its mean size), but for one case whose new search missed the lowest heap, by 2.0 eV."], "members": [{"member": "2 atoms", "note": "A reacted structure lies 5.1 eV lower in r²SCAN+rVV10. Its own record lists doubts.", "r²SCAN+rVV10": 0.59, "PBEsol": 0.69, "HSE06+D3(BJ)": 0.5}, {"member": "4 atoms", "note": "A reacted structure lies 4.3 eV lower in r²SCAN+rVV10. Its own record lists doubts.", "r²SCAN+rVV10": -0.52, "PBEsol": -1.24, "rev-vdW-DF2": -0.88, "HSE06+D3(BJ)": -0.61}, {"member": "5 atoms", "note": "Its flat form's atoms differ in height by 1.3 Å, so that form isn't a level layer. A reacted structure lies 3.9 eV lower in r²SCAN+rVV10. Its own record lists doubts.", "r²SCAN+rVV10": -3.04, "PBEsol": -2.84, "rev-vdW-DF2": -2.99}, {"member": "6 atoms", "note": "Its flat form's atoms differ in height by 0.9 Å, so that form isn't a level layer. A reacted structure lies 6.1 eV lower in r²SCAN+rVV10. Its own record lists doubts.", "r²SCAN+rVV10": -3.95, "HSE06+D3(BJ)": -4.03}], "agreement": {"margin": 0.05, "all methods": {"on_each_member's_sign": {"agree": 4, "disagree": 0}, "on_each_pair's_order": {"agree": 5, "disagree": 0}}, "PBEsol against r²SCAN+rVV10": {"on_each_member's_sign": {"agree": 3, "disagree": 0}, "on_each_pair's_order": {"agree": 3, "disagree": 0}, "mean_difference": -0.14, "mean_absolute_difference_as_percent_of_the_mean_size": 24.6, "mean_absolute_difference_in_changes_between_members_as_percent_of_their_mean_size": 25.3}, "HSE06+D3(BJ) against r²SCAN+rVV10": {"on_each_member's_sign": {"agree": 3, "disagree": 0}, "on_each_pair's_order": {"agree": 3, "disagree": 0}, "mean_difference": -0.0867, "mean_absolute_difference_as_percent_of_the_mean_size": 5.1, "mean_absolute_difference_in_changes_between_members_as_percent_of_their_mean_size": 0.2}, "rev-vdW-DF2 against r²SCAN+rVV10": {"on_each_member's_sign": {"agree": 2, "disagree": 0}, "on_each_pair's_order": {"agree": 1, "disagree": 0}, "mean_difference": -0.155, "mean_absolute_difference_as_percent_of_the_mean_size": 11.5, "mean_absolute_difference_in_changes_between_members_as_percent_of_their_mean_size": 16.3}}}, {"quantity": "binding of the last atom, against a lone adatom, in eV", "methods_and_checks": ["Slab DFT in our DFT code, on the lowest flat and heaped clusters that a search with learned potentials and DFT found. Each semilocal method relaxed those, and any hybrid's or VASP's values are single points. A positive binding is a gain. One that breaks or much stretches a bond of the slab counts as reacted, and is used only where no other was found, or where most clusters react. A cluster is heaped if an atom sits on top of others, or stands over 1.2 Å above one and clearly further from the slab, so an upright one counts. Any other is called flat, and can be tilted, puckered or even three-dimensional. Either may be a saddle. This method missed our own marks against measurements. In r²SCAN+rVV10, dimers' binding on metals had a median error of 47% (0.09 eV; always guessing the measured median gives 34%), too strong in 6 of 14, with the right sign in 10 of 11 changes over 0.1 eV. Lone atoms' binding, nearly all on metals, had a median error of 26% (0.53 eV; always guessing the measured median gives 15%), too strong in 21 of 26, with the right sign in 48 of 62 changes over 0.1 eV. Whether the flat cluster of six is the lower gave the observed wetting in 50 of 59 pairs, and wrongly said 'wets' in 9 and 'does not wet' in 0, while guessing that metals alone are wetted gets 50. No nitride, silica or passivated face was among these. The search can miss a form's lowest cluster, and the slab, its mesh or a sheet's cell can be too small. A search of twice the effort from another seed, on 25 random pairs whose surface mostly stays intact, ended over 0.1 eV lower for 8 of 129 structures and as much higher for 1 (by at most 1.2 eV, or 11% of that one's binding against free atoms). It found 6 forms that the first hadn't, and missed 3. With a denser mesh (and a metal one layer thicker) or a wider sheet, the binding per atom of 12 clusters of four against free atoms moved by at most 0.09 eV (2%). Heaped less flat moved by at most 0.11 eV (10% of its mean size), but for one case whose new search missed the lowest heap, by 2.0 eV."], "members": [{"member": "2 atoms", "note": "A reacted structure lies 5.1 eV lower in r²SCAN+rVV10. Its own record lists doubts.", "r²SCAN+rVV10": 3.93, "HSE06+D3(BJ)": 3.59}, {"member": "3 atoms", "note": "A reacted structure lies 5.0 eV lower in r²SCAN+rVV10. Its own record lists doubts.", "r²SCAN+rVV10": 4.65}, {"member": "4 atoms", "note": "A reacted structure lies 4.3 eV lower in r²SCAN+rVV10. Its own record lists doubts.", "r²SCAN+rVV10": 4.99}, {"member": "5 atoms", "note": "Its flat form's atoms differ in height by 1.3 Å, so that form isn't a level layer. A reacted structure lies 3.9 eV lower in r²SCAN+rVV10. Its own record lists doubts.", "r²SCAN+rVV10": 5.55}, {"member": "6 atoms", "note": "Its flat form's atoms differ in height by 0.9 Å, so that form isn't a level layer. A reacted structure lies 6.1 eV lower in r²SCAN+rVV10. Its own record lists doubts.", "r²SCAN+rVV10": 4.93}]}, {"quantity": "energy per atom over the bulk metal, in eV", "methods_and_checks": ["Slab DFT in our DFT code, on the lowest flat and heaped clusters that a search with learned potentials and DFT found. Each semilocal method relaxed those, and any hybrid's or VASP's values are single points. A positive binding is a gain. One that breaks or much stretches a bond of the slab counts as reacted, and is used only where no other was found, or where most clusters react. A cluster is heaped if an atom sits on top of others, or stands over 1.2 Å above one and clearly further from the slab, so an upright one counts. Any other is called flat, and can be tilted, puckered or even three-dimensional. Either may be a saddle. This method missed our own marks against measurements. In r²SCAN+rVV10, dimers' binding on metals had a median error of 47% (0.09 eV; always guessing the measured median gives 34%), too strong in 6 of 14, with the right sign in 10 of 11 changes over 0.1 eV. Lone atoms' binding, nearly all on metals, had a median error of 26% (0.53 eV; always guessing the measured median gives 15%), too strong in 21 of 26, with the right sign in 48 of 62 changes over 0.1 eV. Whether the flat cluster of six is the lower gave the observed wetting in 50 of 59 pairs, and wrongly said 'wets' in 9 and 'does not wet' in 0, while guessing that metals alone are wetted gets 50. No nitride, silica or passivated face was among these. The search can miss a form's lowest cluster, and the slab, its mesh or a sheet's cell can be too small. A search of twice the effort from another seed, on 25 random pairs whose surface mostly stays intact, ended over 0.1 eV lower for 8 of 129 structures and as much higher for 1 (by at most 1.2 eV, or 11% of that one's binding against free atoms). It found 6 forms that the first hadn't, and missed 3. With a denser mesh (and a metal one layer thicker) or a wider sheet, the binding per atom of 12 clusters of four against free atoms moved by at most 0.09 eV (2%). Heaped less flat moved by at most 0.11 eV (10% of its mean size), but for one case whose new search missed the lowest heap, by 2.0 eV."], "members": [{"member": "2 atoms", "note": "A reacted structure lies 5.1 eV lower in r²SCAN+rVV10. Its own record lists doubts.", "r²SCAN+rVV10": 5.12, "PBEsol": 5.07}, {"member": "3 atoms", "note": "A reacted structure lies 5.0 eV lower in r²SCAN+rVV10. Its own record lists doubts.", "r²SCAN+rVV10": 4.23, "PBEsol": 4.19, "rev-vdW-DF2": 4.06}, {"member": "4 atoms", "note": "A reacted structure lies 4.3 eV lower in r²SCAN+rVV10. Its own record lists doubts.", "r²SCAN+rVV10": 3.69, "PBEsol": 3.5, "rev-vdW-DF2": 3.43}, {"member": "5 atoms", "note": "Its flat form's atoms differ in height by 1.3 Å, so that form isn't a level layer. A reacted structure lies 3.9 eV lower in r²SCAN+rVV10. Its own record lists doubts.", "r²SCAN+rVV10": 3.26, "PBEsol": 3.19, "rev-vdW-DF2": 3.06}, {"member": "6 atoms", "note": "Its flat form's atoms differ in height by 0.9 Å, so that form isn't a level layer. A reacted structure lies 6.1 eV lower in r²SCAN+rVV10. Its own record lists doubts.", "r²SCAN+rVV10": 3.08, "PBEsol": 2.98, "rev-vdW-DF2": 2.86}], "agreement": {"margin": 0.04, "all methods": {"on_each_member's_sign": {"agree": 5, "disagree": 0}, "on_each_pair's_order": {"agree": 10, "disagree": 0}}, "PBEsol against r²SCAN+rVV10": {"on_each_member's_sign": {"agree": 5, "disagree": 0}, "on_each_pair's_order": {"agree": 10, "disagree": 0}, "mean_difference": -0.09, "mean_absolute_difference_as_percent_of_the_mean_size": 2.3, "mean_absolute_difference_in_changes_between_members_as_percent_of_their_mean_size": 6.9}, "rev-vdW-DF2 against r²SCAN+rVV10": {"on_each_member's_sign": {"agree": 4, "disagree": 0}, "on_each_pair's_order": {"agree": 6, "disagree": 0}, "mean_difference": -0.213, "mean_absolute_difference_as_percent_of_the_mean_size": 6.0, "mean_absolute_difference_in_changes_between_members_as_percent_of_their_mean_size": 7.5}}}]}